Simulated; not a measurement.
{"series": "Ordered monolayers: R–SO₃H → RSO₃* + ½ H₂; bare Pt(111); 4.28 molecules per nm²", "what_changes": "the tail", "about": "These values are gathered from the members' own records, and the series may have further members that aren't given here. A pair of members is compared in the methods that have both. The methods disagree on it if two put it in opposite orders, each by more than any stated margin, and it's otherwise too close to tell if one is within that margin. Signs are counted likewise. A percentage is null where the mean size is within the margin. Agreement between methods doesn't show that they're right.", "quantities": [{"quantity": "the energy of the equation, per molecule, in eV", "methods_and_checks": ["Plane-wave PAW DFT in VASP 6.6.1, at 0 K with no vibrations. rev-vdW-DF2 relaxed the structures, and r²SCAN+rVV10, optB88-vdW and BEEF-vdW are single points on those. These calculations missed our marks against measured monolayers, as their changes of work function are off by 69 to 87%, mostly too negative, and their energies are unchecked. A second, harder search of 55 random layers found a packing over 0.1 eV lower for 3 of them, by up to 0.3 eV (16%). It moved their changes of work function, which depend strongly on the packing, by about 0.14 eV (12%) on average, and by up to 1.6 eV."], "members": [{"member": "R = butyl", "note": "One of the face's Pt has moved by 1.0 Å under the layer, and the values include that change of the face.", "rev-vdW-DF2": -0.78, "r²SCAN+rVV10": -1.04, "optB88-vdW": -1.05, "BEEF-vdW": -0.27}, {"member": "R = phenyl", "note": "This layer is overcrowded: in rev-vdW-DF2 that of 3.75 per nm², at -0.84 eV a molecule, is lower even per area. One of the face's Pt has moved by 1.0 Å under the layer, and the values include that change of the face.", "rev-vdW-DF2": -0.72, "r²SCAN+rVV10": -1.02, "optB88-vdW": -0.99, "BEEF-vdW": -0.24}, {"member": "R = octyl", "note": "One of the face's Pt has moved by 1.0 Å under the layer, and the values include that change of the face.", "rev-vdW-DF2": -1.08, "r²SCAN+rVV10": -1.36, "optB88-vdW": -1.5, "BEEF-vdW": -0.6}, {"member": "R = dodecyl", "note": "One of the face's Pt has moved by 1.0 Å under the layer, and the values include that change of the face.", "rev-vdW-DF2": -1.43, "r²SCAN+rVV10": -1.71, "optB88-vdW": -1.99, "BEEF-vdW": -0.83}, {"member": "R = octadecyl", "note": "One of the face's Pt has moved by 1.1 Å under the layer, and the values include that change of the face.", "rev-vdW-DF2": -1.97, "r²SCAN+rVV10": -2.26, "optB88-vdW": -2.75, "BEEF-vdW": -1.25}], "agreement": {"margin": 0.1, "all methods": {"on_each_member's_sign": {"agree": 5, "disagree": 0}, "on_each_pair's_order": {"agree": 9, "disagree": 0, "too_close_to_tell": 1}}, "r²SCAN+rVV10 against rev-vdW-DF2": {"on_each_member's_sign": {"agree": 5, "disagree": 0}, "on_each_pair's_order": {"agree": 9, "disagree": 0, "too_close_to_tell": 1}, "mean_difference": -0.282, "mean_absolute_difference_as_percent_of_the_mean_size": 23.6, "mean_absolute_difference_in_changes_between_members_as_percent_of_their_mean_size": 2.9}, "optB88-vdW against rev-vdW-DF2": {"on_each_member's_sign": {"agree": 5, "disagree": 0}, "on_each_pair's_order": {"agree": 9, "disagree": 0, "too_close_to_tell": 1}, "mean_difference": -0.46, "mean_absolute_difference_as_percent_of_the_mean_size": 38.5, "mean_absolute_difference_in_changes_between_members_as_percent_of_their_mean_size": 41.6}, "BEEF-vdW against rev-vdW-DF2": {"on_each_member's_sign": {"agree": 5, "disagree": 0}, "on_each_pair's_order": {"agree": 9, "disagree": 0, "too_close_to_tell": 1}, "mean_difference": 0.558, "mean_absolute_difference_as_percent_of_the_mean_size": 46.7, "mean_absolute_difference_in_changes_between_members_as_percent_of_their_mean_size": 19.0}}}, {"quantity": "the change of work function, in eV", "methods_and_checks": ["Plane-wave PAW DFT in VASP 6.6.1, at 0 K with no vibrations. rev-vdW-DF2 relaxed the structures, and r²SCAN+rVV10, optB88-vdW and BEEF-vdW are single points on those. These calculations missed our marks against measured monolayers, as their changes of work function are off by 69 to 87%, mostly too negative, and their energies are unchecked. A second, harder search of 55 random layers found a packing over 0.1 eV lower for 3 of them, by up to 0.3 eV (16%). It moved their changes of work function, which depend strongly on the packing, by about 0.14 eV (12%) on average, and by up to 1.6 eV."], "members": [{"member": "R = butyl", "note": "One of the face's Pt has moved by 1.0 Å under the layer, and the values include that change of the face.", "rev-vdW-DF2": -1.38, "r²SCAN+rVV10": -1.31, "optB88-vdW": -1.31, "BEEF-vdW": -1.17}, {"member": "R = phenyl", "note": "This layer is overcrowded: in rev-vdW-DF2 that of 3.75 per nm², at -0.84 eV a molecule, is lower even per area. One of the face's Pt has moved by 1.0 Å under the layer, and the values include that change of the face.", "rev-vdW-DF2": -2.85, "r²SCAN+rVV10": -2.83, "optB88-vdW": -2.8, "BEEF-vdW": -2.62}, {"member": "R = octyl", "note": "One of the face's Pt has moved by 1.0 Å under the layer, and the values include that change of the face.", "rev-vdW-DF2": -1.53, "r²SCAN+rVV10": -1.46, "optB88-vdW": -1.48, "BEEF-vdW": -1.32}, {"member": "R = dodecyl", "note": "One of the face's Pt has moved by 1.0 Å under the layer, and the values include that change of the face.", "rev-vdW-DF2": -1.49, "r²SCAN+rVV10": -1.42, "optB88-vdW": -1.45, "BEEF-vdW": -1.28}, {"member": "R = octadecyl", "note": "One of the face's Pt has moved by 1.1 Å under the layer, and the values include that change of the face.", "rev-vdW-DF2": -1.49, "r²SCAN+rVV10": -1.42, "optB88-vdW": -1.41, "BEEF-vdW": -1.26}], "agreement": {"margin": 0.3, "all methods": {"on_each_member's_sign": {"agree": 5, "disagree": 0}, "on_each_pair's_order": {"agree": 4, "disagree": 0, "too_close_to_tell": 6}}, "r²SCAN+rVV10 against rev-vdW-DF2": {"on_each_member's_sign": {"agree": 5, "disagree": 0}, "on_each_pair's_order": {"agree": 4, "disagree": 0, "too_close_to_tell": 6}, "mean_difference": 0.06, "mean_absolute_difference_as_percent_of_the_mean_size": 3.4, "mean_absolute_difference_in_changes_between_members_as_percent_of_their_mean_size": 3.4}, "optB88-vdW against rev-vdW-DF2": {"on_each_member's_sign": {"agree": 5, "disagree": 0}, "on_each_pair's_order": {"agree": 4, "disagree": 0, "too_close_to_tell": 6}, "mean_difference": 0.058, "mean_absolute_difference_as_percent_of_the_mean_size": 3.3, "mean_absolute_difference_in_changes_between_members_as_percent_of_their_mean_size": 3.4}, "BEEF-vdW against rev-vdW-DF2": {"on_each_member's_sign": {"agree": 5, "disagree": 0}, "on_each_pair's_order": {"agree": 4, "disagree": 0, "too_close_to_tell": 6}, "mean_difference": 0.218, "mean_absolute_difference_as_percent_of_the_mean_size": 12.5, "mean_absolute_difference_in_changes_between_members_as_percent_of_their_mean_size": 2.0}}}]}